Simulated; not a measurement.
{"material": "Fm-3m LaMg₃(100) on Pnna GeAsSe(001)", "family": "metals on semiconductors and insulators", "design": {"substrate": "GeAsSe", "film": "LaMg3", "fit": 1}, "method": "One abrupt interface between two stoichiometric slabs in vacuum, at 0 K, with the film strained to the substrate. Indices are on the axes of each space group's standard setting. Each crystal was relaxed beforehand in r²SCAN+rVV10 in VASP. The learned potential PET-MAD ranked its faces and endings, and with D3 chose the arrangement, and but for magnetic metals and some other magnets set the film's thinning and inner displacements and each slab's far face, which DFT holds as they are. r²SCAN+rVV10 in our DFT code (PAW, 480 eV, dipole correction) relaxed up to 6 Å on each side of the interface, and the same atoms of each slab alone, for up to three pairs of endings. The values are those of the pair with the highest work of separation less the cost of its two cuts, which is the potential's less what the bare slabs gain in DFT. Band edges are those of the unstrained bulk crystals in HSE06, plus any spin–orbit shift from r²SCAN in VASP, lined up by the atoms' potentials in each slab's middle, and followed to the interface along any field there.", "check_against_measurements": {"summary": "The barriers were compared with published measurements on 249 pairs, whatever face was measured and with a pair's two barriers related by its measured gap, and were 0.45 eV off for electrons and 0.53 for holes (root mean square), with the largest misses on wide gaps. Their differences between two substrates under one metal beat predicting none, though for electrons only narrowly without the gaps of over 5 eV, but those between two metals on one substrate didn't: they were 0.44 eV off against 0.38, though 70% of those measured at 0.2 eV or more had the right sign. The works were compared with those of 62 pairs, mostly from liquid drops on ceramics or glass and then raised by 28% (the median by which the solid metals' calculated surface energies exceed their liquids' measured surface tensions), and were 0.76 J/m² too high on average, most of all on nitrides, SiC and diamond, and their differences were worse than predicting none (1.04 against 0.54 J/m²). The dipole is unchecked. Where two metals' barriers were calculated to differ by 0.65 eV or more, the measured difference was typically a third of that, so a ranking of metals is the calculation's, and may not hold in real contacts. The 25 electron barriers that were calculated at 0.6 eV or less, with 1.5 eV or more for holes, were 0.5 eV too low on average. About a fifth of the library was added after this comparison: most of its magnets, ordered alloys and semimetals, every crystal of over 24 atoms, and those with Pr, Nd or a noble gas. Eleven electron barriers with those metals, seven of them Cr's, were then 0.77 eV off, or 0.43 without Cr on BN, which was 2.2 eV too low. Three more were stopped unfinished.", "properties": {"electron barrier": {"bar": "missed, with an error in a change of substrate of 0.63 eV, against a bar of 0.40 and 1.31 for predicting no change", "least_change_taken_as_resolved": "0.65 eV"}, "hole barrier": {"bar": "missed, with an error in a change of substrate of 0.80 eV, against a bar of 0.40 and 1.71 for predicting no change", "least_change_taken_as_resolved": "0.8 eV"}}, "failed": {"a barrier's change between two metals on one substrate": "an error of 0.44 eV, against a bar of 0.40 and 0.38 for predicting no change", "work of separation": "an error in a change of 1.04 J/m², against a bar of 0.45 and 0.54 for predicting no change"}}, "known_limit": "Against measurements of liquid metals on crystals with a gap, this method's works of separation did worse than predicting no change. They are those of ideal, clean faces, and can be many times the measured ones, above all on diamond, SiC and nitrides.", "warnings": ["Nothing tests how far the two crystals would react in time, or whether this interface could be grown. Other faces, endings or oxygen contents can give very different values."], "caution": "Some of these results are doubtful; see the notes after them.", "substrate": {"formula": "GeAsSe", "space_group": "Pnna", "lattice_lengths_A": [5.091, 10.189, 11.843], "face": "(001)", "cells_in_the_ending": 1, "outer_planes_before_relaxing": "As₂Se₂, Ge₃ at 1.6 Å, Ge at 1.8 Å", "on_the_relaxed_bare_face": "each element's outermost atom lies at a depth of 0.0 Å for Se, 0.3 Å for As and 1.5 Å for Ge", "hse06_gap_eV": 2.28, "r2scan_rvv10_gap_without_spin_orbit_coupling_eV": 1.83, "spin_orbit_coupling_included": true, "bare_ionisation_energy_eV": 6.04, "bare_electron_affinity_eV": 3.76}, "film": {"formula": "LaMg3", "space_group": "Fm-3m", "lattice_lengths_A": [7.47, 7.47, 7.47], "face": "(100)", "cells_in_the_ending": 1, "outer_planes_before_relaxing": "LaMg, Mg₂ at 1.9 Å", "on_the_relaxed_bare_face": "each element's outermost atom lies at a depth of 0.0 Å for La and 0.3 Å for Mg", "note": "The lattice lengths are the unstrained crystal's, and the bare levels the strained film's.", "bare_work_function_eV": 3.18}, "fit": "2 cells of LaMg₃(100) on 1 of GeAsSe(001), with [011] along [100], in 51.9 Å² and 80 atoms; the film is strained by −3.5% and −3.6% in the plane and +4.2% along its normal", "values": {"electron_barrier_eV": 1.3, "hole_barrier_eV": 0.98, "work_of_separation_J_per_m2": 1.88, "shortest_distance_across_A": 2.63, "interface_dipole_eV": -1.89}, "standard_errors": {}, "definitions": {"electron_barrier_eV": "The substrate's conduction edge less the Fermi level.", "hole_barrier_eV": "The Fermi level less the substrate's valence edge.", "work_of_separation_J_per_m2": "The energy to part the interface into two relaxed slabs, with the film still strained.", "shortest_distance_across_A": "The shortest distance between an atom of the substrate and one of the film.", "interface_dipole_eV": "How far joining raises the film's levels against the substrate's, from where a common vacuum level puts them."}, "search": ["the learned potential PET-MAD, with D3's dispersion, relaxed 32 placings of 2 pairs of endings, and has a work of separation of 2.09 J/m² for this one", "GeAsSe ends, before relaxing and in one cell of its face, in As₂Se₂, Ge₃ at 1.6 Å, Ge at 1.8 Å", "LaMg₃ ends, before relaxing and in one cell of its face, in LaMg, Mg₂ at 1.9 Å"], "other_endings": ["in the same DFT with LaMg₃ ending in Mg₂, LaMg at 1.9 Å, which ranks 0.58 J/m² behind: electron barrier 0.86 eV, hole barrier 1.42 eV, dipole −1.32 eV and work of separation 1.30 J/m², with a bare work function of 3.30 eV for LaMg₃ and Mg–Ge nearest across (its joined cell's furthest atom, of Mg, moved 2.34 Å; less sure, for a rearranged joined cell and the start of a reaction or of mixing)"], "bonding": "shortest distance across 2.63 Å (Mg–Se, the film's atom first); contacts within 1.17 times their covalent radii and 0.7 Å of both atoms' shortest: Mg–Se 7.7 per nm² at 2.63–2.84 Å, Mg–As 1.9 per nm² at 2.79 Å, La–As 7.7 per nm² at 2.81–3.01 Å, La–Se 7.7 per nm² at 2.83–3.28 Å, La–Ge 3.9 per nm² at 3.26–3.37 Å", "structure": {"cell_A": [[5.091, 0.0, 0.0], [0.0, 10.189, 0.0], [0.0, 0.0, 50.4]], "symbols": "Se Se As As Ge Ge Ge Ge As As Se Se Se Se As As Ge Ge Ge Ge As As Se Se Se Se As As Ge Ge Ge Ge As As Se Se Se Se As As Ge Ge Ge Ge As As Se Se Mg Mg La Mg Mg Mg La Mg Mg Mg La Mg Mg Mg La Mg Mg Mg La Mg Mg Mg La Mg Mg Mg La Mg Mg Mg La Mg", "substrate_atoms": 48, "positions_from_the_learned_potential_A": [[4.74, 1.58, 6.81], [2.9, 8.61, 6.81], [0.4, 5.96, 7.09], [2.15, 4.23, 7.09], [3.82, 10.19, 8.3], [1.52, 7.64, 8.49], [1.03, 2.56, 8.49], [3.82, 5.1, 8.69], [0.41, 9.31, 9.89], [2.15, 0.88, 9.89], [4.72, 3.49, 10.17], [2.92, 6.7, 10.17], [0.36, 6.69, 12.79], [2.18, 3.5, 12.79], [4.69, 0.87, 13.03], [2.95, 9.32, 13.03], [1.27, 5.09, 14.28], [3.6, 2.55, 14.45], [4.04, 7.64, 14.45], [1.27, 0.0, 14.63], [4.69, 4.22, 15.88], [2.95, 5.97, 15.88], [0.36, 8.6, 16.11], [2.18, 1.59, 16.11], [4.73, 1.59, 18.71], [2.91, 8.6, 18.71], [0.4, 5.97, 18.95], [2.15, 4.22, 18.95], [3.82, 0.0, 20.2], [1.5, 7.64, 20.37], [1.05, 2.55, 20.37], [3.82, 5.09, 20.55], [0.4, 9.32, 21.8], [2.15, 0.87, 21.8], [4.73, 3.5, 22.03], [2.91, 6.69, 22.03], [0.19, 6.57, 24.79], [2.33, 3.59, 24.6], [4.59, 0.99, 24.82], [3.04, 9.27, 24.76], [1.28, 4.98, 26.13], [3.17, 2.31, 26.51], [4.05, 7.74, 26.42], [1.47, 0.44, 26.11], [0.74, 3.73, 28.17], [2.79, 5.96, 27.74], [0.77, 9.01, 27.91], [3.24, 0.77, 29.27], [0.76, 3.25, 43.59], [3.3, 0.7, 43.59], [0.75, 0.7, 41.53], [3.3, 3.25, 41.52], [3.3, 0.7, 39.59], [0.76, 3.25, 39.59], [3.3, 3.25, 37.69], [0.75, 0.7, 37.69], [0.75, 3.25, 35.75], [3.3, 0.7, 35.75], [0.74, 0.7, 33.89], [3.3, 3.24, 33.87], [3.28, 0.72, 31.91], [0.77, 3.22, 31.94], [3.34, 3.59, 29.5], [0.7, 0.74, 29.98], [0.76, 8.34, 43.59], [3.3, 5.8, 43.59], [0.75, 5.8, 41.53], [3.3, 8.34, 41.52], [3.3, 5.8, 39.59], [0.76, 8.35, 39.59], [3.3, 8.34, 37.69], [0.75, 5.8, 37.69], [0.75, 8.34, 35.75], [3.3, 5.8, 35.75], [0.76, 5.8, 33.83], [3.29, 8.35, 33.87], [3.32, 5.84, 31.96], [0.73, 8.38, 31.92], [3.27, 8.14, 29.53], [0.81, 5.77, 30.09]], "relaxed_positions_A": [[4.74, 1.58, 6.81], [2.9, 8.61, 6.81], [0.4, 5.96, 7.09], [2.15, 4.23, 7.09], [3.82, 10.19, 8.3], [1.52, 7.64, 8.49], [1.03, 2.56, 8.49], [3.82, 5.1, 8.69], [0.41, 9.31, 9.89], [2.15, 0.88, 9.89], [4.72, 3.49, 10.17], [2.92, 6.7, 10.17], [0.36, 6.69, 12.79], [2.18, 3.5, 12.79], [4.69, 0.87, 13.03], [2.95, 9.32, 13.03], [1.27, 5.09, 14.28], [3.6, 2.55, 14.45], [4.04, 7.64, 14.45], [1.27, 0.0, 14.63], [4.69, 4.22, 15.88], [2.95, 5.97, 15.88], [0.36, 8.6, 16.11], [2.18, 1.59, 16.11], [4.73, 1.59, 18.71], [2.91, 8.6, 18.71], [0.4, 5.97, 18.95], [2.15, 4.22, 18.95], [3.82, 0.0, 20.2], [1.5, 7.64, 20.37], [1.05, 2.55, 20.37], [3.82, 5.09, 20.55], [0.4, 9.32, 21.8], [2.15, 0.87, 21.8], [4.73, 3.5, 22.03], [2.91, 6.69, 22.03], [0.22, 6.59, 24.8], [2.39, 3.67, 24.61], [4.57, 0.97, 24.74], [3.04, 9.24, 24.75], [1.34, 5.03, 26.17], [3.2, 2.29, 26.45], [4.09, 7.78, 26.42], [1.46, 0.44, 26.07], [0.74, 3.75, 28.18], [2.84, 6.03, 27.78], [0.74, 9.03, 27.87], [3.2, 0.75, 29.25], [0.75, 3.24, 43.67], [3.29, 0.69, 43.67], [0.75, 0.69, 41.6], [3.29, 3.24, 41.59], [3.29, 0.69, 39.67], [0.75, 3.24, 39.67], [3.29, 3.24, 37.77], [0.74, 0.69, 37.77], [0.74, 3.24, 35.83], [3.29, 0.69, 35.83], [0.73, 0.69, 33.92], [3.29, 3.24, 33.94], [3.26, 0.76, 31.89], [0.77, 3.23, 31.95], [3.33, 3.57, 29.44], [0.67, 0.74, 29.98], [0.75, 8.33, 43.67], [3.29, 5.79, 43.67], [0.75, 5.79, 41.6], [3.29, 8.33, 41.59], [3.29, 5.79, 39.67], [0.75, 8.34, 39.67], [3.29, 8.33, 37.77], [0.74, 5.79, 37.77], [0.74, 8.33, 35.83], [3.29, 5.79, 35.83], [0.76, 5.79, 33.86], [3.28, 8.33, 33.87], [3.31, 5.73, 31.99], [0.72, 8.36, 31.92], [3.23, 8.14, 29.66], [0.79, 5.79, 30.08]], "largest_force_eV_per_A": 0.023}, "notes_on_the_results": {"warnings": ["The joined cell has rearranged, moving an atom of Se in GeAsSe by 1.9 Å, and another search could end elsewhere.", "The crystals have begun to react or mix, and the values include that. These atoms have lost at least half of their shortest bonds to their own crystal, and are bonded to the other: 1 Ge of GeAsSe (from Se to La) and 1 Se of GeAsSe (from Ge to Mg)."]}, "run_times": ["structure search with the learned potential PET-MAD and D3 (80 atoms): 191 s on 16 vCPUs (AMD EPYC).", "r²SCAN+rVV10 potentials and edges of a bulk crystal in our DFT code (24 atoms): 32 s on 16 vCPUs (Intel Xeon).", "HSE06 band edges of a bulk crystal in our DFT code (24 atoms): 33 s on 60 vCPUs (Intel Xeon).", "r²SCAN+rVV10 relaxation of a slab in our DFT code, 5 runs (32 to 80 atoms): 36 to 334 s each on 16 vCPUs (AMD EPYC, Intel Xeon).", "r²SCAN+rVV10 single point of a slab in our DFT code, 5 runs (32 to 80 atoms): 18 to 185 s each on 16 vCPUs (AMD EPYC)."]}